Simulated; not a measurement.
{"property": "nucleation of a metal on a surface: a small cluster, flat against heaped", "metal": "Rh", "atoms": 4, "substrate": "β-Si₃N₄(10-10) with 4.5 NH₂ and 4.5 NH per nm²", "series": ["Rh clusters on β-Si₃N₄(10-10) with 4.5 NH₂ and 4.5 NH per nm², by the number of atoms", "Clusters of 4 atoms on β-Si₃N₄(10-10) with 4.5 NH₂ and 4.5 NH per nm², by the metal", "Clusters of 4 Rh atoms, by the substrate"], "slab": "The slab was cut from the bulk crystal, with six planes of Si. Its lowest layers are held at the bulk's places, and their cut bonds are capped with H. Its top was annealed with the learned potential PET-MAD-S 1.6, and r²SCAN+rVV10 then chose among several forms. Its cell has 120 atoms.", "method": "Plane-wave PAW DFT, with a dipole correction, a 2×2 k-mesh and 0.03 eV of Gaussian smearing, from which the energies are extrapolated to none. r²SCAN+rVV10 (cutoff 510 eV) chose the structures. PBEsol (510 eV) and rev-vdW-DF2 (510 eV) relaxed those again wherever they give a value, with no wider search. All are on r²SCAN+rVV10's lattice. HSE06+D3(BJ) (510 eV) gives single points on r²SCAN+rVV10's structures. In the DFT code each final energy had a search for lower electronic states with collinear spins, which doesn't try every magnetic order. There is no spin–orbit, zero-point or thermal term, and no vibrations were calculated. The free atom is in each method's lowest state, which needn't be the real atom's.", "search": "The learned potentials PET-MAD-S v1.6.0 and PET-OMat-S v1.0.0 (with D3) and a third one relaxed 562 random, grown and altered starts, some of them as deep as the lone adatom, and any that split or came within 4.3 Å of its periodic image was dropped. r²SCAN+rVV10 at 450 eV on a 1×1 k-mesh shifted off Γ began to relax 45 of their low structures, and went on with 5, of which 2 had the full settings. A potential also chose some of the relaxations' steps, but every structure here ends on DFT's own forces (at most 0.06 eV/Å, or 0.08 in the other relaxed methods).", "definitions": "A cluster is heaped if an atom sits on top of others, or stands over 1.2 Å above one and clearly further from the slab, so an upright one counts. Any other is called flat, and can be tilted, puckered or even three-dimensional. Either may be a saddle. One under which a bond of the slab has parted counts apart, as reacted. Reactions, alloying and defects weren't searched for. But for their difference, the energies are of the lower of flat and heaped, and a positive binding is a gain.", "known_errors": "This method missed our own marks against measurements. In r²SCAN+rVV10, dimers' binding on metals had a median error of 47% (0.09 eV; always guessing the measured median gives 34%), too strong in 6 of 14, with the right sign in 10 of 11 changes over 0.1 eV. Lone atoms' binding, nearly all on metals, had a median error of 26% (0.53 eV; always guessing the measured median gives 15%), too strong in 21 of 26, with the right sign in 48 of 62 changes over 0.1 eV. Whether the flat cluster of six is the lower gave the observed wetting in 50 of 59 pairs, and wrongly said 'wets' in 9 and 'does not wet' in 0, while guessing that metals alone are wetted gets 50. No nitride, silica or passivated face was among these. A search of twice the effort from another seed, on 25 random pairs of this sort, ended over 0.1 eV lower for 8 of 129 structures and as much higher for 1 (by at most 1.2 eV, or 11% of that one's binding against free atoms). It found 6 forms that the first hadn't, and missed 3. With a denser mesh (and a metal one layer thicker) or a wider sheet, the binding per atom of 12 clusters of four against free atoms moved by at most 0.09 eV (2%). Heaped less flat moved by at most 0.11 eV (10% of its mean size), but for one case whose new search missed the lowest heap, by 2.0 eV.", "doubts": ["Some of these results are doubtful; see the notes after them."], "note": "Its flat form's atoms differ in height by 0.9 Å, so that form isn't a level layer.", "energies_eV": {"heaped less flat, for the whole cluster (positive if flat is lower)": {"r²SCAN+rVV10": -0.53, "PBEsol": -1.12, "rev-vdW-DF2": -0.75, "HSE06+D3(BJ)": -0.73}, "binding per atom, against lone adatoms": {"r²SCAN+rVV10": 1.27, "PBEsol": 1.24, "rev-vdW-DF2": 1.39, "HSE06+D3(BJ)": 0.9}, "binding of the last atom, against a lone adatom": {"r²SCAN+rVV10": 2.33, "PBEsol": 2.65, "rev-vdW-DF2": 2.7}, "energy per atom over the bulk metal": {"r²SCAN+rVV10": 2.5, "PBEsol": 2.47, "rev-vdW-DF2": 2.38}, "binding per atom, against free atoms": {"r²SCAN+rVV10": 3.29, "PBEsol": 4.2, "rev-vdW-DF2": 3.73, "HSE06+D3(BJ)": 2.81}, "binding against two clusters, of 2 and 2 atoms": {"r²SCAN+rVV10": 3.4, "PBEsol": 3.45, "rev-vdW-DF2": 3.32, "HSE06+D3(BJ)": 2.5}}, "agreement_on_the_sign": {"heaped less flat, for the whole cluster (positive if flat is lower)": "all 4 methods agree", "binding per atom, against lone adatoms": "all 4 methods agree"}, "structures_in_r²SCAN+rVV10": {"surface_cell_ang": [[11.56, 0.0], [-1.57, 11.45]], "flat": {"shape": "three-dimensional", "raised_atoms": 0, "distances_between_neighbours_ang": [2.4, 2.4, 2.41, 2.41, 2.56], "each_atom's_nearest_in_the_slab_ang": ["N 2.23, N 2.24", "H 2.87, H 2.89", "N 2.27, N 2.28, H 2.33", "H 2.83, H 2.86"], "heights_over_the_clean_slab's_highest_atom_but_H_ang": [0.42, 1.28, 0.41, 1.25], "largest_move_of_a_slab_atom_but_H_ang": 0.42, "bader_charge_e": -0.25, "atoms'_Hirshfeld_moments_muB": [0.6, 1.3, 0.7, 1.3], "moment_of_the_cell_muB": 4.0, "highest_filled_and_lowest_empty_level_on_the_mesh_from_the_vacuum_eV": [-3.2, -2.58], "binding_within_the_cluster_lifted_off_and_frozen_eV": 8.9, "binding_of_that_frozen_cluster_to_the_slab_eV": 3.73, "distance_to_its_periodic_image_ang": 9.4, "atoms_from_its_middle_ang": ["Rh 1.21 1.40 -0.42", "Rh -0.96 0.84 0.44", "Rh -1.22 -1.39 -0.43", "Rh 0.97 -0.84 0.41"], "nearest_slab_atoms_ang": ["N 3.37 1.78 -0.83", "N 1.27 3.60 -0.84", "N -1.34 -3.62 -0.84", "N -3.43 -1.78 -0.84", "H -0.18 -0.18 -2.12", "H 0.37 3.94 -0.51", "H 3.88 0.96 -0.51", "H 3.70 2.56 -0.27", "H -2.16 -3.98 -0.36", "H 1.97 4.05 -0.26", "H -3.97 -1.01 -0.45", "H -3.73 -2.61 -0.34", "H -0.55 -4.14 -0.47", "H 1.72 -1.79 -2.16", "H -2.05 1.50 -2.15", "N -1.93 -2.18 -3.13", "Si -1.33 -3.70 -2.60", "Si -3.53 -1.79 -2.60", "N -0.09 -0.07 -3.15", "N 2.62 0.82 -3.31", "Si 3.62 1.99 -2.56", "N 0.41 2.75 -3.32", "Si 1.43 3.90 -2.57", "Si 0.94 1.14 -3.72"]}, "heaped": {"shape": "three-dimensional", "raised_atoms": 1, "distances_between_neighbours_ang": [2.38, 2.45, 2.46, 2.46, 2.56, 2.6], "each_atom's_nearest_in_the_slab_ang": ["N 2.27, N 2.30, N 2.33, H 2.57, H 2.58", "N 2.14, N 2.20, Si 2.25", "N 2.17", "H 3.69"], "heights_over_the_clean_slab's_highest_atom_but_H_ang": [-0.78, 0.48, 0.76, 1.56], "largest_move_of_a_slab_atom_but_H_ang": 1.44, "bader_charge_e": -0.37, "atoms'_Hirshfeld_moments_muB": [-0.1, 0.3, 0.1, -0.2], "moment_of_the_cell_muB": 0.0, "highest_filled_and_lowest_empty_level_on_the_mesh_from_the_vacuum_eV": [-3.24, -2.54], "binding_within_the_cluster_lifted_off_and_frozen_eV": 9.22, "binding_of_that_frozen_cluster_to_the_slab_eV": 3.94, "distance_to_its_periodic_image_ang": 9.3, "atoms_from_its_middle_ang": ["Rh -0.48 -0.65 -1.29", "Rh 1.52 0.45 -0.03", "Rh -0.78 1.24 0.26", "Rh -0.27 -1.03 1.06"], "nearest_slab_atoms_ang": ["N 2.48 2.32 -0.42", "N -0.81 3.29 -0.45", "N 3.48 -0.44 -0.47", "Si 1.61 1.59 -1.96", "N -2.20 -0.45 -2.75", "N 0.53 0.45 -3.04", "N 0.03 -2.39 -2.75", "H -2.83 -0.01 -2.09", "H 0.51 -2.92 -2.02", "H 2.09 2.99 0.23", "H -0.03 3.75 0.01", "Si -1.12 0.77 -3.42", "Si 1.08 -1.16 -3.41", "H 4.18 0.09 0.04", "H 3.49 2.29 -0.32", "H -1.66 3.80 -0.16", "H 3.59 -1.40 -0.15", "Si 3.70 -0.34 -2.23", "N 3.17 1.20 -2.72", "Si -0.66 3.46 -2.21"]}}, "states_in_HSE06+D3(BJ)": {"flat": {"moment_of_the_cell_muB": 4.0, "highest_filled_and_lowest_empty_level_on_the_mesh_from_the_vacuum_eV": [-3.44, -1.93]}, "heaped": {"moment_of_the_cell_muB": -2.0, "highest_filled_and_lowest_empty_level_on_the_mesh_from_the_vacuum_eV": [-3.62, -1.85]}, "clean slab": {"band_edges_from_the_vacuum_on_a_2x2_mesh_through_Gamma_eV": [-5.44, -0.76]}, "D3's_part_of_heaped_less_flat_which_can_jump_with_coordination_eV": -0.11}, "lone_adatom": {"binding_against_the_free_atom_eV": {"r²SCAN+rVV10": 2.02, "PBEsol": 2.96, "rev-vdW-DF2": 2.34, "HSE06+D3(BJ)": 1.92}, "in_r²SCAN+rVV10": {"each_atom's_nearest_in_the_slab_ang": ["N 2.17, N 2.19, H 2.21, N 2.30, Si 2.46, H 2.49"], "heights_over_the_clean_slab's_highest_atom_but_H_ang": [-0.72], "largest_move_of_a_slab_atom_but_H_ang": 0.45, "bader_charge_e": -0.09, "atoms'_Hirshfeld_moments_muB": [0.8], "moment_of_the_cell_muB": 1.0, "highest_filled_and_lowest_empty_level_on_the_mesh_from_the_vacuum_eV": [-3.17, -1.4]}}, "free_atom's_unpaired_electrons": {"r²SCAN+rVV10": 3.0, "PBEsol": 3.0, "rev-vdW-DF2": 3.0, "HSE06+D3(BJ)": 3.0}, "bulk_metal_cohesive_energy_eV": {"r²SCAN+rVV10": 5.79, "PBEsol": 6.67, "rev-vdW-DF2": 6.11}, "clean_slab_in_r²SCAN+rVV10": {"band_edges_from_the_vacuum_on_a_2x2_mesh_through_Gamma_eV": [-4.8, -0.71]}, "other_runs": "Those of the lone adatom, the clean slab and the other references are in this pair's record of two atoms, and each smaller cluster's in its own.", "notes_on_the_results": {"doubts": ["The lone adatom lies 0.7 Å below the slab's highest atom but H, and so in the surface or a hollow of it.", "Under the flat cluster of 3, a slab atom over 4.5 Å away moved by 1.0 Å, so its energy may include a change of the surface itself.", "Under the flat cluster, a slab atom over 4.5 Å away moved by 1.2 Å, so its energy may include a change of the surface itself.", "Under the heaped cluster, a slab atom over 4.5 Å away moved by 1.4 Å, so its energy may include a change of the surface itself.", "An atom of the heaped cluster lies 0.8 Å below the slab's highest atom but H, and so in the surface or a hollow of it.", "The flat cluster rests on top of the surface's caps, 1.2 Å higher than the foot of the heaped one, which reaches between them, so heaped less flat isn't a preference of shape. Starts at the lone adatom's depth left no lower intact flat one, though a flat one between them may have been missed.", "The program questioned the state or energy of the heaped cluster of 3 in r²SCAN+rVV10 (unconfirmed_state)."]}, "run_times": ["relaxations with a learned potential, and not DFT, 5 runs (124 atoms): 2 to 36 s each on one shared H100.", "search for a cluster's structures on the learned potential PET-MAD-S v1.6.0 (124 atoms): 917 s on 8 vCPUs (Intel Xeon).", "search for a cluster's structures on the learned potential PET-OMat-S v1.0.0 (124 atoms): 902 s on 8 vCPUs (AMD EPYC).", "r²SCAN+rVV10 points of a first look at a cluster, in the DFT code, 13 runs (124 atoms): 132 to 699 s each on 8 vCPUs (AMD EPYC, Intel Xeon).", "r²SCAN+rVV10 points of a first look at a cluster (first steps chosen on PET-OMat-S v1.0.0, corrected to them), in the DFT code, 8 runs (124 atoms): 120 to 445 s each on 8 vCPUs (AMD EPYC, Intel Xeon).", "r²SCAN+rVV10 points of a first look at a cluster (first steps chosen on PET-MAD-S v1.6.0, corrected to them), in the DFT code, 8 runs (124 atoms): 147 to 438 s each on 8 vCPUs (AMD EPYC, Intel Xeon).", "r²SCAN+rVV10 points that relax a cluster (first steps chosen on PET-OMat-S v1.0.0, corrected to them), in the DFT code, 2 runs (124 atoms): 289 to 365 s each on 8 vCPUs (AMD EPYC, Intel Xeon).", "r²SCAN+rVV10 points that relax a cluster (first steps chosen on PET-MAD-S v1.6.0, corrected to them), in the DFT code, 2 runs (124 atoms): 109 to 113 s each on 8 vCPUs (Intel Xeon).", "r²SCAN+rVV10 points that relax a cluster, with the search for lower states (first steps chosen on PET-OMat-S v1.0.0, corrected to them), in the DFT code (124 atoms): 5,584 s on 16 vCPUs (Intel Xeon).", "r²SCAN+rVV10 points that relax a cluster, with the search for lower states (first steps chosen on PET-MAD-S v1.6.0, corrected to them), in the DFT code (124 atoms): 967 s on 16 vCPUs (AMD EPYC).", "search for a cluster's structures at the lone adatom's depth, on the learned potential PET-MAD-S v1.6.0, 3 runs (124 atoms): 244 to 418 s each on 16 vCPUs (AMD EPYC).", "search for a cluster's structures at the lone adatom's depth, on the learned potential PET-OMat-S v1.0.0, 3 runs (124 atoms): 186 to 298 s each on 16 vCPUs (AMD EPYC, Intel Xeon).", "r²SCAN+rVV10 points of a first look at a cluster (first steps chosen on PET-MAD-S v1.6.0, corrected to them), in the DFT code, 8 runs (124 atoms): 28 to 44 s each on one H100.", "r²SCAN+rVV10 points of a first look at a cluster (first steps chosen on PET-OMat-S v1.0.0, corrected to them), in the DFT code, 8 runs (124 atoms): 21 to 41 s each on one H100.", "r²SCAN+rVV10 points that relax a cluster (first steps chosen on PET-OMat-S v1.0.0, corrected to them), in the DFT code (124 atoms): 32 s on one H100.", "PBEsol points that relax a cluster, with the search for lower states (first steps chosen on PET-OMat-S v1.0.0, corrected to them), in the DFT code (124 atoms): 638 s on 16 vCPUs (AMD EPYC).", "rev-vdW-DF2 points that relax a cluster, with the search for lower states (first steps chosen on PET-OMat-S v1.0.0, corrected to them), in the DFT code (124 atoms): 3,203 s on 16 vCPUs (Intel Xeon).", "HSE06+D3(BJ) single point of a cluster on its slab, with the search for lower states, in the DFT code, 2 runs (124 atoms): 7,300 to 17,548 s each on 32 vCPUs (Intel Xeon).", "r²SCAN+rVV10 single points of a cluster lifted off its slab, with the search for lower states, in the DFT code, 2 runs (4 atoms): 249 to 255 s each on 8 vCPUs (AMD EPYC).", "PBEsol points that relax a cluster, with the search for lower states (first steps chosen on PET-MAD-S v1.6.0, corrected to them), in the DFT code (124 atoms): 1,625 s on 16 vCPUs (Intel Xeon).", "rev-vdW-DF2 points that relax a cluster, with the search for lower states (first steps chosen on PET-MAD-S v1.6.0, corrected to them), in the DFT code (124 atoms): 377 s on 16 vCPUs (AMD EPYC)."]}